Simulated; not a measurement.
{"formula": "Rb8At3Br4", "space_group": "C2/m", "property": "Bader charges", "method": {"name": "r²SCAN+rVV10, with Bader's analysis of the density", "program": "our DFT code", "known_error": "In our tests on over 100 crystals, our DFT code's and VASP's mean charges of an element differed by 0.01 e in the median, and by about 0.3 e at most, in perchlorates, where our DFT code's match a calculation with all the electrons."}, "notes": ["A Bader charge is not an oxidation state: in a salt it's usually smaller, and in an alloy it also counts how the atoms share the space.", "Our own script averages the atoms' charges, and gives any maximum of the density on a bond between two like atoms of a non-metal or metalloid to those atoms.", "Electrons between the atoms, as in an electride, count as an atom's unless the density has a maximum there.", "The values leave out spin–orbit coupling.", "The remaining notes are on the crystal's structure and ground state.", "Nearly all the compounds of At from which the hull is built are copies of like elements' compounds, so a missing competing phase is likelier than usual.", "Spin–orbit coupling, left out unless a result names it, is strong in At. In our r²SCAN tests it raised four astatides' formation energies by 0.2 eV per At atom, lowered KAtF₄'s by as much, and narrowed the astatides' gaps by up to 0.9 eV."], "caution": "The crystal's structure or ground state is in some doubt; see the notes after the results.", "structure": {"cell": {"a": 14.35, "b": 14.33, "c": 10.112, "beta": 134.92}, "sites": [["Rb", "4g", 0, 0.2584, 0], ["Rb", "4h", 0, 0.2545, 0.5], ["Rb", "4i", 0.265, 0, 0.5174], ["Rb", "4i", 0.2611, 0, 0.0068], ["At", "2a", 0, 0, 0], ["At", "4f", 0.25, 0.25, 0.5], ["Br", "2b", 0, 0.5, 0], ["Br", "2d", 0, 0.5, 0.5], ["Br", "4e", 0.25, 0.25, 0]], "relaxed_in": "r²SCAN+rVV10", "starting_structure": "a guess, made by putting other elements into another crystal's structure, with its cell estimated from like compounds, by learned potentials and a fit to DFT's volumes"}, "values": {"mean_charges_e": {"Rb": 0.8, "At": -0.81, "Br": -0.87}, "mean_basin_volumes_Å3": {"Rb": 33.5, "At": 68.7, "Br": 53.7}, "electrons_outside_the_atoms_per_formula_unit": 0.47}, "ground_state": {"method": "r²SCAN+rVV10", "program": "our DFT code", "energy_above_hull_meV_per_atom": 48, "magnetic_order": "ferromagnetic", "kind_of_order_is_decided_in_this_method": false}, "notes_on_the_results": {"notes": ["The density has maxima away from the nuclei, whose 0.47 electrons per formula unit belong to no atom.", "The basins leave out 6% of the cell, where the density is under 0.001 electrons per bohr³ or belongs to no atom.", "The remaining notes are on the crystal's structure and ground state.", "The magnetic order is undecided, since a rougher run with opposed spins, which are slight within the atomic spheres, ended near or below parallel spins and wasn't followed up. DFT often gives a metal weak moments that the real one lacks, so this one's may not be real.", "The ground state's bands, in r²SCAN+rVV10, touch or overlap only slightly, and that functional can close a real gap."]}, "run_times": {"this_property": ["Our DFT code, r²SCAN+rVV10 single point with Bader charges (15 atoms, 5×5×5 k-mesh, spin-polarised): 2.6 min on 16 vCPUs (Intel Xeon)."]}}